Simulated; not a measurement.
{"property": "how strain changes a point defect's energies", "host": "zinc-blende InP", "formula": "InP", "defect": "P on a site of In paired with P on a site of In", "symbol": "P_In–P_In", "method": "Plane-wave PAW DFT, in a supercell of 256 sites with one k-point away from Γ, Gaussian smearing of 0.01 eV and no symmetry, at 0 K and without vibrations, dispersion or spin–orbit coupling. Each charge starts from its own lowest site, structure and spin, which a search of many sites, rebonded shapes and random moves had found in r²SCAN and HSE06, without strain and with an older build. Other low shapes or spins were tried again here, and any that came lower was taken. HSE06 relaxed the atoms to 0.005 eV/Å without strain, and to 0.01 at each strain of the series. DD-r²SCAN and r²SCAN each moved the atoms again, without strain. Each method has its own lattice and elastic constants, and its cutoff's middle is 390 eV in HSE06, 450 eV in DD-r²SCAN and 450 eV in r²SCAN. DD-r²SCAN is a dielectric-dependent global hybrid on r²SCAN, whose 10.3% of exact exchange is the inverse of r²SCAN's optical permittivity. Each relaxed cell was searched for lower electronic states. A strained one starts from the unstrained structure and magnetic order, so another form may come lower under strain. Dipoles come from the stress less the perfect supercell's, averaged over the defect's own symmetry. Charged formation energies have Kumagai and Oba's correction, with r²SCAN's static permittivity and its slope in the strain. Their dipoles take the band edge's own slope, in place of the program's estimated offset.", "known_error": "Against measurements, and as a share of their mean size, HSE06 missed the volumes of 12 dopants in Si, Ge, GaAs and diamond by 20% on average, the pressure shifts of 16 levels in Si, Ge, GaAs and InP by 19%, and the traceless dipoles of 6 defects in Si and diamond by 26%, with every clear sign right. Most of those levels' shifts are largely the band's own. No other host was checked, and so no oxide or nitride.", "definitions": "Strain and stress are positive in tension. The conventional cell's a lies along x and its b in the plane of x and y, and tensors are listed as xx, yy, zz, yz, xz and xy. The elastic dipole is minus the formation energy's slope in the strain, with the atoms' chemical potentials fixed. The relaxation volume is that energy's slope in the pressure, where 1 Å³ is 6.24 meV/GPa. It's the crystal's change of volume at a fixed number of sites. An atom's listed neighbours are only its nearest, and may leave out bonds that are over about a tenth longer. A charged defect's values depend on where its electrons go, and have the Fermi level tied to the valence band's top unless they name the conduction band. Where a strain splits either edge, dipoles and slopes take its mean, while the series takes the highest valence state and the lowest conduction one. Under biaxial strain the crystal is a film on the named plane with a free face, and under uniaxial stress a bar along the named direction with free sides, both by linear elasticity. Slopes are for the printed orientation under each equivalent plane or direction. The series takes at each sign the one that lowers the energy most, as if the defect could turn. Each charge is oriented and turned by itself, so the difference of two charges' printed slopes needn't be a level's.", "notes": [], "host_crystal": {"space_group": "F-43m", "a_b_c_Å": {"HSE06": [5.902, 5.902, 5.902], "DD-r²SCAN": [5.892, 5.892, 5.892], "r²SCAN": [5.907, 5.907, 5.907]}, "volume_per_atom_Å3": {"HSE06": 25.7, "DD-r²SCAN": 25.57, "r²SCAN": 25.76}, "bulk_modulus_GPa": {"HSE06": 69, "DD-r²SCAN": 71, "r²SCAN": 68}, "elastic_constants_in_HSE06_GPa": {"C11": 100, "C12": 54, "C44": 47}, "band_gap_eV": {"HSE06": 1.36, "DD-r²SCAN": 1.53, "r²SCAN": 1.03}, "gap_under_pressure_meV_per_GPa": {"HSE06": 88.5, "DD-r²SCAN": 87.7, "r²SCAN": 85.5}, "dipole_to_add_per_unit_charge_for_the_conduction_band_in_HSE06_eV": [6.1, 6.1, 6.1, 0.0, 0.0, 0.0]}, "states": [{"charge": 2, "net_spin_μB": 0, "structure_in_HSE06": {"point_group_within_0.04_Å": "m", "in_words": "One P has 4 P at 2.21 to 2.27 Å, and lies 0.21 Å from a site of In, which in the perfect crystal has 4 neighbours at a mean 2.56 Å. One P has 3 P at 2.23 to 2.27 Å, and lies 0.25 Å from a site of In, which in the perfect crystal has 4 neighbours at a mean 2.56 Å. The host's other largest moves are P by 0.54 Å, P by 0.37 Å, P by 0.37 Å and P by 0.35 Å.", "nearest_atoms_Å": ["P 1.63 0.00 1.63", "P -1.63 0.00 -1.63", "P 0.21 -0.94 0.21", "P -2.97 -1.16 -2.97", "P 2.95 -1.22 2.95", "P 2.84 1.35 0.27", "P -2.85 1.36 -0.28", "P 0.27 1.35 2.84", "P -0.28 1.36 -2.85"]}, "Bader_charges_and_volumes_in_HSE06": "P +0.00 e and 18.7 Å³; P +0.06 e and 20.9 Å³; the perfect host's In +0.99 e and 21.4 Å³; the perfect host's P -0.99 e and 30.0 Å³", "elastic_dipole_eV": {"HSE06": [-9.2, -17.5, -9.2, -2.0, 9.6, -2.0], "DD-r²SCAN": [-9.1, -17.7, -9.1, -1.9, 9.8, -1.9], "r²SCAN": [-8.7, -17.1, -8.7, -1.6, 9.4, -1.6]}, "relaxation_volume_Å3": {"HSE06": -27.6, "DD-r²SCAN": -27.0, "r²SCAN": -27.0}, "relaxation_volume_with_the_Fermi_level_at_the_conduction_band_Å3": {"HSE06": 0.8, "DD-r²SCAN": 1.1, "r²SCAN": 0.3}, "slopes_of_the_formation_energy": {"meV_per_%_of_biaxial_strain": {"(0 0 1), (1 0 0)": {"HSE06": 168, "DD-r²SCAN": 169, "r²SCAN": 163}, "(0 1 0)": {"HSE06": -4, "DD-r²SCAN": -10, "r²SCAN": -12}}, "meV_per_%_of_strain_under_uniaxial_stress": {"[1 1 0], [0 1 1]": {"HSE06": 103, "DD-r²SCAN": 103, "r²SCAN": 97}, "[1 -1 0], [0 1 -1]": {"HSE06": 63, "DD-r²SCAN": 64, "r²SCAN": 65}, "[1 0 -1]": {"HSE06": 96, "DD-r²SCAN": 93, "r²SCAN": 88}, "[1 0 1]": {"HSE06": -99, "DD-r²SCAN": -104, "r²SCAN": -100}}}}, {"charge": 0, "net_spin_μB": 0, "structure_in_HSE06": {"point_group_within_0.04_Å": "1", "in_words": "One P lies between the sites, with 3 P at 2.19 to 2.27 Å. One P has 3 P at 2.25 to 2.27 Å, and lies 0.20 Å from a site of In, which in the perfect crystal has 4 neighbours at a mean 2.56 Å. A site of In, which in the perfect crystal has 4 neighbours at a mean 2.56 Å, is empty, with 1 P at 2.03 Å, 2 P at 2.27 to 2.32 Å and 1 P at 2.57 Å from its middle. The host's other largest moves are P by 0.54 Å, P by 0.38 Å and In by 0.33 Å.", "nearest_atoms_Å": ["P -0.62 -0.55 -1.67", "P 1.83 0.25 2.40", "P 0.05 -0.82 0.41", "P -2.66 -1.16 -2.28", "P 3.21 -0.94 3.71", "P 0.52 1.65 3.61", "P 0.11 1.54 -2.18", "P -2.54 1.58 0.58", "P 3.09 1.58 1.05", "In 1.58 3.01 -0.57"]}, "Bader_charges_and_volumes_in_HSE06": "P -0.11 e and 19.8 Å³; P +0.08 e and 21.3 Å³", "elastic_dipole_eV": {"HSE06": [-9.9, -14.9, -7.5, 7.2, 5.4, -0.2], "DD-r²SCAN": [-9.8, -15.1, -7.4, 7.2, 5.4, -0.4], "r²SCAN": [-9.4, -14.5, -7.2, 6.9, 5.1, -0.4]}, "relaxation_volume_Å3": {"HSE06": -24.9, "DD-r²SCAN": -24.2, "r²SCAN": -24.3}, "slopes_of_the_formation_energy": {"meV_per_%_of_biaxial_strain": {"(0 0 1)": {"HSE06": 168, "DD-r²SCAN": 168, "r²SCAN": 161}, "(0 1 0)": {"HSE06": 14, "DD-r²SCAN": 7, "r²SCAN": 8}, "(1 0 0)": {"HSE06": 118, "DD-r²SCAN": 118, "r²SCAN": 114}}, "meV_per_%_of_strain_under_uniaxial_stress": {"[1 1 0]": {"HSE06": 85, "DD-r²SCAN": 87, "r²SCAN": 84}, "[1 -1 0]": {"HSE06": 81, "DD-r²SCAN": 79, "r²SCAN": 75}, "[1 0 -1]": {"HSE06": 61, "DD-r²SCAN": 58, "r²SCAN": 55}, "[0 1 1]": {"HSE06": -15, "DD-r²SCAN": -14, "r²SCAN": -12}, "[0 1 -1]": {"HSE06": 132, "DD-r²SCAN": 131, "r²SCAN": 126}, "[1 0 1]": {"HSE06": -48, "DD-r²SCAN": -51, "r²SCAN": -48}}}}, {"charge": -2, "net_spin_μB": 0, "structure_in_HSE06": {"point_group_within_0.04_Å": "1", "in_words": "One P lies between the sites, with 3 P at 2.15 to 2.21 Å. One P lies between the sites, with 3 P at 2.15 to 2.24 Å. A site of In, which in the perfect crystal has 4 neighbours at a mean 2.56 Å, is empty, with 1 P at 2.34 Å, 1 P at 2.49 Å and 2 P at 2.71 to 2.84 Å from its middle. A site of In, which in the perfect crystal has 4 neighbours at a mean 2.56 Å, is empty, with 3 P at 2.23 to 2.25 Å and 1 P at 2.76 Å from its middle. The host's other largest moves are P by 0.41 Å, P by 0.38 Å, P by 0.32 Å and In by 0.32 Å.", "nearest_atoms_Å": ["P 0.39 -1.03 1.04", "P 1.15 0.98 1.03", "P -0.58 -1.43 -0.86", "P 2.23 -1.86 1.94", "P -0.73 1.87 1.82", "P -0.97 1.33 -3.80", "P 2.01 1.65 -0.93", "P -3.52 -1.30 -3.78", "P -3.53 1.36 -1.23", "In -2.03 -0.01 3.17"]}, "Bader_charges_and_volumes_in_HSE06": "P -0.13 e and 20.4 Å³; P -0.10 e and 20.5 Å³", "elastic_dipole_eV": {"HSE06": [-8.5, 2.3, -8.0, -0.8, 2.5, -2.6], "DD-r²SCAN": [-8.7, 2.2, -8.2, -0.7, 2.3, -2.5], "r²SCAN": [-8.7, 1.8, -8.3, -0.7, 2.3, -2.4]}, "relaxation_volume_Å3": {"HSE06": -11.0, "DD-r²SCAN": -11.1, "r²SCAN": -11.9}, "relaxation_volume_with_the_Fermi_level_at_the_conduction_band_Å3": {"HSE06": -39.4, "DD-r²SCAN": -39.2, "r²SCAN": -39.3}, "slopes_of_the_formation_energy": {"meV_per_%_of_biaxial_strain": {"(0 0 1)": {"HSE06": -23, "DD-r²SCAN": -24, "r²SCAN": -21}, "(0 1 0)": {"HSE06": 190, "DD-r²SCAN": 193, "r²SCAN": 190}, "(1 0 0)": {"HSE06": -34, "DD-r²SCAN": -34, "r²SCAN": -30}}, "meV_per_%_of_strain_under_uniaxial_stress": {"[1 1 0]": {"HSE06": 15, "DD-r²SCAN": 13, "r²SCAN": 13}, "[1 -1 0]": {"HSE06": -37, "DD-r²SCAN": -37, "r²SCAN": -34}, "[1 0 -1]": {"HSE06": 119, "DD-r²SCAN": 119, "r²SCAN": 117}, "[0 1 1]": {"HSE06": -9, "DD-r²SCAN": -10, "r²SCAN": -9}, "[0 1 -1]": {"HSE06": -25, "DD-r²SCAN": -24, "r²SCAN": -22}, "[1 0 1]": {"HSE06": 69, "DD-r²SCAN": 72, "r²SCAN": 71}}}}], "levels": [{"transition": "(+2/0)", "above_the_valence_band_eV": {"HSE06": 1.13, "DD-r²SCAN": 1.13, "r²SCAN": 0.87}, "growth_of_its_distance_from_the_valence_band_meV_per_GPa": {"HSE06": 8, "DD-r²SCAN": 9, "r²SCAN": 8}, "growth_of_its_distance_from_the_conduction_band_meV_per_GPa": {"HSE06": 80, "DD-r²SCAN": 79, "r²SCAN": 77}}, {"transition": "(0/-2)", "notes": ["In r²SCAN it lies outside the gap."], "above_the_valence_band_eV": {"HSE06": 1.29, "DD-r²SCAN": 1.29, "r²SCAN": 1.04}, "growth_of_its_distance_from_the_valence_band_meV_per_GPa": {"HSE06": 43, "DD-r²SCAN": 41, "r²SCAN": 39}, "growth_of_its_distance_from_the_conduction_band_meV_per_GPa": {"HSE06": 45, "DD-r²SCAN": 47, "r²SCAN": 47}}], "agreement_of_the_methods": "Each of the defect's volumes and slopes has 3 methods. Of the 33 that aren't close to zero, they agree on every sign, and their range is a median 6% of the largest size. They agree on the order of the charges' volumes.", "series_in_HSE06": {"hydrostatic_pressure": {"volume_change_%": [-1.5, 0.0, 1.5], "pressure_GPa": [1.08, 0.0, -1.0], "band_gap_eV": [1.456, 1.364, 1.272], "charge_+2": {"change_in_formation_energy_meV": [-186, 0, 169], "the_same_at_the_conduction_band_meV": [-3, 0, -16], "mean_distance_from_P_to_its_4_nearest_P_Å": [2.239, 2.244, 2.25], "mean_distance_from_P_to_its_3_nearest_P_Å": [2.249, 2.258, 2.266]}, "charge_0": {"change_in_formation_energy_meV": [-173, 0, 151], "mean_distance_from_P_to_its_3_nearest_P_Å": [2.237, 2.245, 2.253]}, "charge_-2": {"change_in_formation_energy_meV": [-90, 0, 60], "mean_distance_from_P_to_its_3_nearest_P_Å": [2.186, 2.192, 2.196]}, "(+2/0)_above_the_valence_band_eV": [1.139, 1.132, 1.123], "(0/-2)_above_the_valence_band_eV": [1.336, 1.295, 1.249]}, "biaxial_strain_on_(0 0 1)_unless_another_is_named": {"strain_%": [-2.0, -1.0, 0.0, 1.0, 2.0], "stress_GPa": [-2.05, -0.99, 0.0, 0.94, 1.82], "volume_change_per_unit_strain": 0.93, "band_gap_eV": [1.398, 1.384, 1.364, 1.24, 1.119], "rise_of_the_valence_top_beyond_its_mean_slope_meV": [75, 36, 0, 66, 127], "what_spin–orbit_coupling_would_add_to_that_rise_meV": [-3, -2, 0, -21, -28], "charge_+2": {"plane": ["(0 0 1)", "(0 0 1)", null, "(0 1 0)", "(0 1 0)"], "change_in_formation_energy_meV": [-217, -104, 0, 127, 244], "the_same_at_the_conduction_band_meV": [-150, -65, 0, -122, -247], "mean_distance_from_P_to_its_4_nearest_P_Å": [2.24, 2.242, 2.244, 2.25, 2.254], "mean_distance_from_P_to_its_3_nearest_P_Å": [2.246, 2.252, 2.258, 2.264, 2.27]}, "charge_0": {"plane": ["(0 0 1)", "(0 0 1)", null, "(0 1 0)", "(0 1 0)"], "change_in_formation_energy_meV": [-382, -180, 0, 10, 14], "mean_distance_from_P_to_its_3_nearest_P_Å": [2.236, 2.24, 2.245, 2.25, 2.256]}, "charge_-2": {"plane": ["(0 1 0)", "(0 1 0)", null, "(1 0 0)", "(1 0 0)"], "change_in_formation_energy_meV": [-594, -278, 0, -173, -355], "mean_distance_from_P_to_its_3_nearest_P_Å": [2.184, 2.188, 2.192, 2.194, 2.196]}, "(+2/0)_above_the_valence_band_eV": [1.05, 1.094, 1.132, 1.074, 1.017], "(0/-2)_above_the_valence_band_eV": [1.189, 1.246, 1.295, 1.203, 1.11]}, "uniaxial_stress_along_[1 1 0]_unless_another_is_named": {"strain_%": [-1.0, 0.0, 1.0], "stress_GPa": [-0.97, 0.0, 0.94], "volume_change_per_unit_strain": 0.46, "band_gap_eV": [1.339, 1.364, 1.302], "rise_of_the_valence_top_beyond_its_mean_slope_meV": [51, 0, 32], "what_spin–orbit_coupling_would_add_to_that_rise_meV": [-18, 0, -8], "charge_+2": {"direction": ["[1 1 0]", null, "[1 0 1]"], "change_in_formation_energy_meV": [-2, 0, -34], "the_same_at_the_conduction_band_meV": [-53, 0, -159], "mean_distance_from_P_to_its_4_nearest_P_Å": [2.241, 2.244, 2.247], "mean_distance_from_P_to_its_3_nearest_P_Å": [2.252, 2.258, 2.259]}, "charge_0": {"direction": ["[0 1 -1]", null, "[1 0 1]"], "change_in_formation_energy_meV": [-134, 0, -48], "mean_distance_from_P_to_its_3_nearest_P_Å": [2.24, 2.245, 2.248]}, "charge_-2": {"direction": ["[1 0 -1]", null, "[1 -1 0]"], "change_in_formation_energy_meV": [-229, 0, -106], "mean_distance_from_P_to_its_3_nearest_P_Å": [2.189, 2.192, 2.192]}, "(+2/0)_above_the_valence_band_eV": [1.066, 1.132, 1.125], "(0/-2)_above_the_valence_band_eV": [1.247, 1.295, 1.266]}}, "run_times": ["HSE06 relaxation and search for lower states of the perfect supercell, in the DFT code (256 atoms): 72 s on one H200.", "HSE06 relaxation and search for lower states, in the DFT code, 3 runs (256 atoms): 75 to 81 s each on one H100.", "HSE06 relaxations and searches for lower states under strain of the perfect supercell, in the DFT code, 8 runs (256 atoms): 112 to 225 s each on one H200.", "HSE06 relaxations and searches for lower states under strain of the perfect supercell, in the DFT code (256 atoms): 220 s on one H100.", "HSE06 relaxations and searches for lower states under strain, in the DFT code, 3 runs (256 atoms): 529 to 541 s each on one H100.", "r²SCAN relaxation and search for lower states of the perfect supercell, in the DFT code (256 atoms): 167 s on 32 vCPUs (AMD EPYC).", "r²SCAN relaxation, in the DFT code, 2 runs (256 atoms): 342 to 353 s each on 16 vCPUs (AMD EPYC 9755).", "DD-r²SCAN relaxation and search for lower states of the perfect supercell, in the DFT code (256 atoms): 83 s on one H200.", "DD-r²SCAN relaxation and search for lower states, in the DFT code, 3 runs (256 atoms): 94 to 99 s each on one H100.", "r²SCAN relaxation and search for lower states, in the DFT code, 3 runs (256 atoms): 381 to 389 s each on 32 vCPUs (AMD EPYC 9755)."]}